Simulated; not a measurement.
{"series": "Mn clusters on a free monolayer of MoS₂, with one top S in 16 missing", "what_changes": "the number of atoms", "about": "These values are gathered from the members' own records, and the series may have further members that aren't given here. A pair of members is compared in the methods that have both. The methods disagree on it if two put it in opposite orders, each by more than any stated margin, and it's otherwise too close to tell if one is within that margin. Signs are counted likewise. A percentage is null where the mean size is within the margin. Agreement between methods doesn't show that they're right.", "quantities": [{"quantity": "binding of the last atom, against a lone adatom, in eV", "methods_and_checks": ["Slab DFT in our DFT code, on the lowest flat and heaped clusters that a search with learned potentials and DFT found. Each semilocal method relaxed those, and any hybrid's or VASP's values are single points. A positive binding is a gain. One that breaks or much stretches a bond of the slab counts as reacted, and is used only where no other was found, or where most clusters react. A cluster is heaped if an atom sits on top of others, or stands over 1.2 Å above one and clearly further from the slab, so an upright one counts. Any other is called flat, and can be tilted, puckered or even three-dimensional. Either may be a saddle. This method missed our own marks against measurements. In r²SCAN+rVV10, dimers' binding on metals had a median error of 47% (0.09 eV; always guessing the measured median gives 34%), too strong in 6 of 14, with the right sign in 10 of 11 changes over 0.1 eV. Lone atoms' binding, nearly all on metals, had a median error of 26% (0.53 eV; always guessing the measured median gives 15%), too strong in 21 of 26, with the right sign in 48 of 62 changes over 0.1 eV. Whether the flat cluster of six is the lower gave the observed wetting in 50 of 59 pairs, and wrongly said 'wets' in 9 and 'does not wet' in 0, while guessing that metals alone are wetted gets 50. No nitride, silica or passivated face was among these. The search can miss a form's lowest cluster, and the slab, its mesh or a sheet's cell can be too small. A search of twice the effort from another seed, on 25 random pairs whose surface mostly stays intact, ended over 0.1 eV lower for 8 of 129 structures and as much higher for 1 (by at most 1.2 eV, or 11% of that one's binding against free atoms). It found 6 forms that the first hadn't, and missed 3. With a denser mesh (and a metal one layer thicker) or a wider sheet, the binding per atom of 12 clusters of four against free atoms moved by at most 0.09 eV (2%). Heaped less flat moved by at most 0.11 eV (10% of its mean size), but for one case whose new search missed the lowest heap, by 2.0 eV."], "members": [{"member": "2 atoms", "note": "The lone adatom sits in the cell's one vacancy, so a binding against lone adatoms or smaller clusters sets one cluster on one vacancy against parts that each have their own. It's far weaker than the binding of an atom that arrives over the perfect sheet, and a negative value doesn't mean that the atoms repel. Its flat form's atoms differ in height by 1.4 Å, so that form isn't a level layer. Its own record lists doubts.", "r²SCAN+rVV10": -1.67, "PBEsol": -1.81, "rev-vdW-DF2": -1.76, "HSE06+D3(BJ)": -1.91}, {"member": "3 atoms", "note": "The lone adatom sits in the cell's one vacancy, so a binding against lone adatoms or smaller clusters sets one cluster on one vacancy against parts that each have their own. It's far weaker than the binding of an atom that arrives over the perfect sheet, and a negative value doesn't mean that the atoms repel. Its flat form's atoms differ in height by 1.2 Å, so that form isn't a level layer. A reacted structure lies 1.8 eV lower in r²SCAN+rVV10. Its own record lists doubts.", "r²SCAN+rVV10": -1.36, "PBEsol": -0.68, "rev-vdW-DF2": -0.88}, {"member": "4 atoms", "note": "The lone adatom sits in the cell's one vacancy, so a binding against lone adatoms or smaller clusters sets one cluster on one vacancy against parts that each have their own. It's far weaker than the binding of an atom that arrives over the perfect sheet, and a negative value doesn't mean that the atoms repel. Its flat form's atoms differ in height by 1.3 Å, so that form isn't a level layer. Its own record lists doubts.", "r²SCAN+rVV10": -1.32, "PBEsol": -0.41, "rev-vdW-DF2": -0.58}, {"member": "5 atoms", "note": "The lone adatom sits in the cell's one vacancy, so a binding against lone adatoms or smaller clusters sets one cluster on one vacancy against parts that each have their own. It's far weaker than the binding of an atom that arrives over the perfect sheet, and a negative value doesn't mean that the atoms repel. Its flat form's atoms differ in height by 1.7 Å, so that form isn't a level layer. A reacted structure lies 1.2 eV lower in r²SCAN+rVV10. Its own record lists doubts.", "r²SCAN+rVV10": -1.29, "PBEsol": -0.79, "rev-vdW-DF2": -1.0}, {"member": "6 atoms", "note": "The lone adatom sits in the cell's one vacancy, so a binding against lone adatoms or smaller clusters sets one cluster on one vacancy against parts that each have their own. It's far weaker than the binding of an atom that arrives over the perfect sheet, and a negative value doesn't mean that the atoms repel. Its flat form's atoms differ in height by 1.8 Å, so that form isn't a level layer. Its own record lists doubts.", "r²SCAN+rVV10": -0.85, "PBEsol": -0.74, "rev-vdW-DF2": -1.01}], "agreement": {"margin": 0.05, "all methods": {"on_each_member's_sign": {"agree": 5, "disagree": 0}, "on_each_pair's_order": {"agree": 4, "disagree": 3, "too_close_to_tell": 3}}, "PBEsol against r²SCAN+rVV10": {"on_each_member's_sign": {"agree": 5, "disagree": 0}, "on_each_pair's_order": {"agree": 4, "disagree": 3, "too_close_to_tell": 3}, "mean_difference": 0.412, "mean_absolute_difference_as_percent_of_the_mean_size": 36.1, "mean_absolute_difference_in_changes_between_members_as_percent_of_their_mean_size": 156.1}, "rev-vdW-DF2 against r²SCAN+rVV10": {"on_each_member's_sign": {"agree": 5, "disagree": 0}, "on_each_pair's_order": {"agree": 4, "disagree": 3, "too_close_to_tell": 3}, "mean_difference": 0.252, "mean_absolute_difference_as_percent_of_the_mean_size": 27.1, "mean_absolute_difference_in_changes_between_members_as_percent_of_their_mean_size": 138.6}}}, {"quantity": "heaped less flat, for the whole cluster (positive if flat is lower), in eV", "methods_and_checks": ["Slab DFT in our DFT code, on the lowest flat and heaped clusters that a search with learned potentials and DFT found. Each semilocal method relaxed those, and any hybrid's or VASP's values are single points. A positive binding is a gain. One that breaks or much stretches a bond of the slab counts as reacted, and is used only where no other was found, or where most clusters react. A cluster is heaped if an atom sits on top of others, or stands over 1.2 Å above one and clearly further from the slab, so an upright one counts. Any other is called flat, and can be tilted, puckered or even three-dimensional. Either may be a saddle. This method missed our own marks against measurements. In r²SCAN+rVV10, dimers' binding on metals had a median error of 47% (0.09 eV; always guessing the measured median gives 34%), too strong in 6 of 14, with the right sign in 10 of 11 changes over 0.1 eV. Lone atoms' binding, nearly all on metals, had a median error of 26% (0.53 eV; always guessing the measured median gives 15%), too strong in 21 of 26, with the right sign in 48 of 62 changes over 0.1 eV. Whether the flat cluster of six is the lower gave the observed wetting in 50 of 59 pairs, and wrongly said 'wets' in 9 and 'does not wet' in 0, while guessing that metals alone are wetted gets 50. No nitride, silica or passivated face was among these. The search can miss a form's lowest cluster, and the slab, its mesh or a sheet's cell can be too small. A search of twice the effort from another seed, on 25 random pairs whose surface mostly stays intact, ended over 0.1 eV lower for 8 of 129 structures and as much higher for 1 (by at most 1.2 eV, or 11% of that one's binding against free atoms). It found 6 forms that the first hadn't, and missed 3. With a denser mesh (and a metal one layer thicker) or a wider sheet, the binding per atom of 12 clusters of four against free atoms moved by at most 0.09 eV (2%). Heaped less flat moved by at most 0.11 eV (10% of its mean size), but for one case whose new search missed the lowest heap, by 2.0 eV."], "members": [{"member": "3 atoms", "note": "Its flat form's atoms differ in height by 1.2 Å, so that form isn't a level layer. A reacted structure lies 1.8 eV lower in r²SCAN+rVV10. Its own record lists doubts.", "r²SCAN+rVV10": 0.43, "PBEsol": 0.58, "rev-vdW-DF2": 0.33}, {"member": "4 atoms", "note": "Its flat form's atoms differ in height by 1.3 Å, so that form isn't a level layer. Its own record lists doubts.", "r²SCAN+rVV10": 0.09, "PBEsol": -0.53, "rev-vdW-DF2": -0.66, "HSE06+D3(BJ)": 1.14}, {"member": "5 atoms", "note": "Its flat form's atoms differ in height by 1.7 Å, so that form isn't a level layer. A reacted structure lies 1.2 eV lower in r²SCAN+rVV10. Its own record lists doubts.", "r²SCAN+rVV10": 0.04, "PBEsol": -1.32, "rev-vdW-DF2": -1.03}, {"member": "6 atoms", "note": "Its flat form's atoms differ in height by 1.8 Å, so that form isn't a level layer. Its own record lists doubts.", "r²SCAN+rVV10": -0.6, "rev-vdW-DF2": -1.04, "HSE06+D3(BJ)": -0.39}], "agreement": {"margin": 0.05, "all methods": {"on_each_member's_sign": {"agree": 2, "disagree": 1, "too_close_to_tell": 1}, "on_each_pair's_order": {"agree": 4, "disagree": 0, "too_close_to_tell": 2}}, "rev-vdW-DF2 against r²SCAN+rVV10": {"on_each_member's_sign": {"agree": 2, "disagree": 1, "too_close_to_tell": 1}, "on_each_pair's_order": {"agree": 4, "disagree": 0, "too_close_to_tell": 2}, "mean_difference": -0.59, "mean_absolute_difference_as_percent_of_the_mean_size": 203.4, "mean_absolute_difference_in_changes_between_members_as_percent_of_their_mean_size": 102.5}, "PBEsol against r²SCAN+rVV10": {"on_each_member's_sign": {"agree": 1, "disagree": 1, "too_close_to_tell": 1}, "on_each_pair's_order": {"agree": 2, "disagree": 0, "too_close_to_tell": 1}, "mean_difference": -0.61, "mean_absolute_difference_as_percent_of_the_mean_size": 380.4, "mean_absolute_difference_in_changes_between_members_as_percent_of_their_mean_size": 387.2}, "HSE06+D3(BJ) against r²SCAN+rVV10": {"on_each_member's_sign": {"agree": 2, "disagree": 0}, "on_each_pair's_order": {"agree": 1, "disagree": 0}, "mean_difference": 0.63, "mean_absolute_difference_as_percent_of_the_mean_size": 182.6, "mean_absolute_difference_in_changes_between_members_as_percent_of_their_mean_size": 121.7}}}]}